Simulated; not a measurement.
{"series": "Adsorption of SiHCl3 on the hydroxylated (100) faces of Si and Ge", "what_changes": "the share of Ge", "about": "These values are gathered from the members' own records, and the series may have further members that aren't given here. A pair of members is compared in the methods that have both. The methods disagree on it if two put it in opposite orders, each by more than any stated margin, and it's otherwise too close to tell if one is within that margin. Signs are counted likewise. A percentage is null where the mean size is within the margin. Agreement between methods doesn't show that they're right.", "quantities": [{"quantity": "adsorption energy, in eV", "methods_and_checks": ["Plane-wave PAW DFT, with one adsorbate in a periodic slab's cell. A learned potential proposed the poses, r²SCAN+rVV10 relaxed the best, and the other functionals took its lowest structure, which they relaxed again on metals and left as it was elsewhere, so another form may be lower in them. Each value is for the lowest structure found in which the adsorbate stays whole, counted from the clean slab and the free adsorbate, and is negative for binding. A member that reacted in every start, or in effect in its lowest structure, is missing. Reactions weren't searched for and no barrier was calculated, so a member with no remark on a lower product may be only metastable too. Members can also differ in their cell, as each one's coverage shows, and unlike surfaces in their slab's thickness and in how fully they're ended."], "members": [{"member": "Si(100)-(2×1), with one OH and one H on each dimer, and every OH on the same side of the row", "note": "0.8 per nm²; hydrogen-bonded; counted from a metastable form of the clean slab; the search also met a lower product of a reaction, at -0.86 eV in r²SCAN+rVV10; its class is unchecked against measurements", "r²SCAN+rVV10": -0.43, "rev-vdW-DF2": -0.4, "RPBE-D3": -0.39, "HSE06-D3": -0.53, "ωB97M-V": -0.49}, {"member": "Si₀.₅Ge₀.₅(100), with OH on each dimer's Si and H on its Ge, on alternate sides of the row", "note": "0.8 per nm²; hydrogen-bonded; the search also met a lower product of a reaction, at -1.00 eV in r²SCAN+rVV10; its class is unchecked against measurements", "r²SCAN+rVV10": -0.46, "rev-vdW-DF2": -0.43, "RPBE-D3": -0.42, "HSE06-D3": -0.58, "ωB97M-V": -0.52}, {"member": "Ge(100)-(2×1), with one OH and one H on each dimer, and every OH on the same side of the row", "note": "0.8 per nm²; Si bonded to the surface's O at 1.94 Å, hydrogen-bonded; the search also met a lower product of a reaction, at -1.62 eV in r²SCAN+rVV10; its class is unchecked against measurements", "r²SCAN+rVV10": -0.52, "rev-vdW-DF2": -0.45, "RPBE-D3": -0.29, "HSE06-D3": -0.59, "ωB97M-V": -0.64}], "agreement": {"margin": 0.05, "all methods": {"on_each_member's_sign": {"agree": 3, "disagree": 0}, "on_each_pair's_order": {"agree": 0, "disagree": 2, "too_close_to_tell": 1}}, "rev-vdW-DF2 against r²SCAN+rVV10": {"on_each_member's_sign": {"agree": 3, "disagree": 0}, "on_each_pair's_order": {"agree": 0, "disagree": 0, "too_close_to_tell": 3}, "mean_difference": 0.0433, "mean_absolute_difference_as_percent_of_the_mean_size": 9.2, "mean_absolute_difference_in_changes_between_members_as_percent_of_their_mean_size": 44.4}, "RPBE-D3 against r²SCAN+rVV10": {"on_each_member's_sign": {"agree": 3, "disagree": 0}, "on_each_pair's_order": {"agree": 0, "disagree": 2, "too_close_to_tell": 1}, "mean_difference": 0.103, "mean_absolute_difference_as_percent_of_the_mean_size": 22.0, "mean_absolute_difference_in_changes_between_members_as_percent_of_their_mean_size": 211.1}, "HSE06-D3 against r²SCAN+rVV10": {"on_each_member's_sign": {"agree": 3, "disagree": 0}, "on_each_pair's_order": {"agree": 1, "disagree": 0, "too_close_to_tell": 2}, "mean_difference": -0.0967, "mean_absolute_difference_as_percent_of_the_mean_size": 20.6, "mean_absolute_difference_in_changes_between_members_as_percent_of_their_mean_size": 55.6}, "ωB97M-V against r²SCAN+rVV10": {"on_each_member's_sign": {"agree": 3, "disagree": 0}, "on_each_pair's_order": {"agree": 2, "disagree": 0, "too_close_to_tell": 1}, "mean_difference": -0.08, "mean_absolute_difference_as_percent_of_the_mean_size": 17.0, "mean_absolute_difference_in_changes_between_members_as_percent_of_their_mean_size": 66.7}}}]}